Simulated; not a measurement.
{"property": "migration barrier, by several methods", "host": "C", "host_structure": "diamond-cubic", "defect": "interstitial Ti", "charge": 0, "unpaired_electrons": 0, "definition": "The highest point of the lowest path that was found on which the guest can travel without end in at least one direction, counted from the defect's lowest form (a form is a relaxed local minimum), at a fixed charge and spin. As for diffusion in equilibrium, the path needn't pass through that form, though a guest that starts there has to get out of it first. The guest may take a host atom's site while that atom stays beside it (within 3.3 Å for the lowest form, unless the path has a lower one, and about 4.7 Å on the way, or 0.3 Å more in the larger cell). It leaves out the energy to form the defect, and any trapping at others. That path is r²SCAN's, for travel in all three dimensions. A rough first look in r²SCAN tried the charges +4, +3, +2, +1 and 0. This one was taken as the lowest of those over part of the gap. It needn't be the stable one at a given Fermi level.", "in_every_method": "The structures are r²SCAN's, in fixed supercells on the host's r²SCAN lattice, and the other methods' values are at those. A method shares the doubts of those that it builds on. There is no zero-point, thermal or spin–orbit term, and the two functionals have no added dispersion term. The values are for supercells with no spin polarisation, and a state with opposite moments on two parts of the defect can be lower.", "check_against_measurements": "The measured barriers were of guests and vacancies, mostly in silicon, all under 2.1 eV, and none of a halogen. RPA+ and CCSD(T) came no nearer than r²SCAN. The search can miss a lower form or path, which no later method would mend, and a measured barrier can include trapping or be along a harder direction.", "methods": [{"method": "r²SCAN", "program": "dft", "how": "Plane-wave PAW DFT, on the host's r²SCAN lattice, with the supercell fixed and all atoms free. Forms were relaxed from many starts and joined by climbing-image elastic bands, in r²SCAN at 420 eV, in 128 sites with one mean-value k-point. The search then went on from its low forms and hops in 432 sites with the Γ point. In all it took 81 relaxations and 76 bands in r²SCAN. r²SCAN's barrier is from single points on the deciding structures, at 520 eV with one mean-value k-point. Those runs were made earlier, and aren't among the times below.", "known_error": "It missed 20 measured barriers in covalent semiconductors by 0.11 eV on average (at worst 0.75 too low).", "barrier_eV": 1.57}, {"method": "HSE06", "program": "dft", "how": "r²SCAN's value, plus the change from r²SCAN to HSE06 in self-consistent single points, in 128 sites at 520 eV with one mean-value k-point.", "known_error": "It missed 20 measured barriers in covalent semiconductors by 0.14 eV on average (at worst 0.76 too low).", "barrier_eV": 1.4}, {"method": "RPA+ on r²SCAN's orbitals", "program": "dft", "how": "r²SCAN's value, plus the change from r²SCAN to exact exchange with random-phase correlation and a local short-range correction, evaluated once on r²SCAN's orbitals. That is for the whole cell of 128 sites at 500 eV, without the cores' correlation, at the one k-point (½, ½, 0).", "known_error": "It missed 19 measured barriers in covalent semiconductors by 0.11 eV on average (at worst 0.78 too low). Another k-point moved its change by up to 0.24 eV in a test with a small gap, and by 0.03 or less in four others.", "barrier_eV": 1.56, "each_run_with_its_scf": ["17.3 minutes on 32 vCPUs, with 24 GiB", "16.2 minutes on 32 vCPUs, with 24 GiB"]}, {"method": "RPA+ on HSE06's orbitals", "program": "dft", "how": "HSE06's value, plus the change from HSE06 to exact exchange with random-phase correlation and a local short-range correction, evaluated once on HSE06's orbitals. That is for the whole cell of 128 sites at 500 eV, without the cores' correlation, at the one k-point (½, ½, 0).", "known_error": "It missed 20 measured barriers in covalent semiconductors by 0.11 eV on average (at worst 0.77 too low). Other k-points moved its change by up to 0.05 eV in five hops in Si and Ge.", "barrier_eV": 1.52, "each_run_with_its_scf": ["21.0 minutes on 32 vCPUs, with 30 GiB", "21.5 minutes on 32 vCPUs, with 30 GiB"]}, {"method": "CCSD(T) embedded in RPA+", "program": "dft", "how": "The value in RPA+ on HSE06's orbitals, plus the change when coupled cluster with singles, doubles and perturbative triples replaces it for 82 electrons on and around 1 Ti and 12 C, in the same cell and at the same k-point. It keeps about 8 to 11 virtual natural orbitals for each occupied one, with an MP2 correction for more. The rest of the crystal stays in RPA+.", "known_error": "It missed 20 measured barriers in covalent semiconductors by 0.11 eV on average (at worst 0.73 too low). A larger region or more virtual orbitals moved it by up to 0.03 eV in five simple closed-shell hops.", "barrier_eV": 1.55, "each_run_with_its_scf_and_rpa": ["83.2 minutes on 60 vCPUs, with 48 GiB", "79.5 minutes on 60 vCPUs, with 49 GiB"]}], "warnings_in_those_runs": {"correlation_precision": "With these settings, the correlated method runs partly below double precision."}, "structures": {"about": "r²SCAN's places in the smaller cell, in Å, of the atoms near the change, at the minimum and then at the saddle, where like atoms are paired by nearness. The saddle needn't lie beside the minimum, so the arrows needn't show a single hop, and an atom's periodic image may be nearer to the guest than the place that is shown. A star marks CCSD(T)'s region.", "unit_cell_ang": [[3.56, 0.0, 0.0], [0.0, 3.56, 0.0], [0.0, 0.0, 3.56]], "supercell_ang": [[0.0, 7.12, 7.12], [7.12, 0.0, 7.12], [7.12, 7.12, 0.0]], "atoms": ["Ti* 0.00 0.00 0.00 → -0.37 0.35 0.53", "C* -0.12 1.90 -0.12 → 0.40 1.99 0.16", "C* 1.19 0.65 1.18 → 1.27 1.12 0.90", "C* 0.93 2.62 -0.85 → 1.05 2.68 -0.87", "C* 1.90 1.69 1.89 → 1.96 1.77 1.93", "C* -0.85 2.62 0.93 → -0.72 2.64 0.97", "C* 2.04 -0.18 0.18 → 1.92 0.00 0.09", "C* 0.18 -0.18 2.03 → 0.02 -0.40 2.16", "C* -1.06 1.05 -1.05 → -1.12 0.74 -1.10", "C* 1.19 -1.18 -0.65 → 0.93 -0.93 -0.76", "C* -0.65 -1.19 1.19 → -0.73 -1.27 1.30", "C* -1.89 0.13 -0.13 → -1.99 -0.01 -0.24", "C* -0.12 0.12 -1.90 → 0.00 -0.08 -1.75", "C 0.18 -2.03 0.18 → 0.08 -1.92 0.17", "C 1.85 3.48 0.08 → 1.93 3.54 0.07", "C 2.74 2.58 0.96 → 2.82 2.65 0.99", "C -1.68 1.69 1.84 → -1.65 1.65 1.82", "C 2.77 0.81 2.77 → 2.76 0.82 2.76", "C 0.07 3.51 -1.73 → 0.10 3.48 -1.71", "C -1.73 3.51 0.07 → -1.67 3.47 0.07", "C 0.08 3.48 1.84 → 0.11 3.51 1.89", "C 2.77 0.79 -0.79 → 2.79 0.83 -0.83", "C -2.62 0.85 0.93 → -2.64 0.80 0.89", "C -0.79 0.79 2.76 → -0.80 0.72 2.80", "C 2.85 -1.03 1.03 → 2.75 -0.95 0.99", "C 1.03 -1.03 2.85 → 1.04 -1.05 2.86", "C 0.97 2.58 2.74 → 0.99 2.60 2.78", "C 1.84 1.68 -1.68 → 1.88 1.71 -1.72", "C -1.84 1.84 -1.84 → -1.77 1.76 -1.80", "C 0.97 4.37 0.97 → 1.00 4.39 0.97", "C 3.65 1.69 0.09 → 3.67 1.72 0.09", "C -0.82 4.38 -0.82 → -0.80 4.37 -0.81", "C 1.89 -0.10 3.68 → 1.88 -0.09 3.66", "C 3.68 -0.10 1.89 → 3.65 -0.08 1.87", "C -0.84 2.65 -2.65 → -0.82 2.60 -2.60", "C -2.65 2.65 -0.84 → -2.60 2.61 -0.83", "C 1.92 -1.91 1.91 → 1.89 -1.88 1.88", "C 0.09 1.69 3.64 → 0.10 1.67 3.64", "C 0.93 0.85 -2.62 → 0.95 0.82 -2.58", "C -2.62 -0.93 -0.85 → -2.69 -1.04 -0.88", "C -0.85 -0.93 -2.62 → -0.83 -1.00 -2.62", "C -0.79 -2.76 -0.79 → -0.82 -2.75 -0.79", "C -1.68 -1.84 -1.69 → -1.71 -1.89 -1.71", "C -1.69 -1.89 1.89 → -1.76 -1.97 1.94", "C 1.90 -1.89 -1.69 → 1.84 -1.84 -1.67", "C 1.03 -2.85 1.03 → 1.00 -2.78 1.00", "C 0.08 5.26 0.08 → 0.09 5.26 0.09", "C 4.54 0.80 0.98 → 4.54 0.81 0.97"]}, "run_times": ["r²SCAN single point, in the DFT code, 2 runs (129 atoms): 10 to 11 s each on 16 vCPUs (AMD EPYC).", "HSE06 single point, in the DFT code, 2 runs (129 atoms): 29 to 31 s each on 16 vCPUs (AMD EPYC).", "RPA+ single point on r²SCAN's orbitals, in the DFT code, 2 runs (129 atoms): 975 to 1,040 s each on 32 vCPUs (AMD EPYC).", "RPA+ single point on HSE06's orbitals, in the DFT code, 2 runs (129 atoms): 1,263 to 1,292 s each on 32 vCPUs (AMD EPYC).", "CCSD(T) within RPA+ single point on HSE06's orbitals, in the DFT code, 2 runs (129 atoms): 4,774 to 4,993 s each on 60 vCPUs (Intel Xeon)."]}